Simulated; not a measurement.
{"formula": "BaAl2GeS6", "space_group": "P1", "property": "Bader charges", "method": {"name": "r²SCAN, with Bader's analysis of the density", "program": "our DFT code", "known_error": "In our tests on over 100 crystals, our DFT code's and VASP's mean charges of an element differed by 0.01 e in the median, and by about 0.3 e at most, in perchlorates, where our DFT code's match a calculation with all the electrons."}, "notes": ["Sites are numbered by element in the order of the structure's list, and are given only where an element's atoms differ by 0.05 e or more.", "A Bader charge is not an oxidation state: in a salt it's usually smaller, and in an alloy it also counts how the atoms share the space.", "Our own script averages the atoms' charges, and gives any maximum of the density on a bond between two like atoms of a non-metal or metalloid to those atoms.", "The remaining notes are on the crystal's structure and ground state.", "The gap in r²SCAN is typically 20 to 30% too narrow, by our tests."], "values": {"mean_charges_e": {"Ba": 1.6, "Al": 2.34, "Ge": 1.42, "S": -1.28}, "charges_of_unlike_sites_e": {"S1": -1.55, "S2": -1.15, "S3": -1.54, "S4": -1.15, "S5": -1.16, "S6": -1.15}, "mean_basin_volumes_Å3": {"Ba": 28.7, "Al": 5.1, "Ge": 12.6, "S": 30.6}}, "structure": {"cell": {"a": 6.237, "b": 6.273, "c": 6.379, "alpha": 99.54, "beta": 102.23, "gamma": 99.3}, "sites": [["Ba", "1a", 0, 0, 0], ["Al", "1a", 0.2039, 0.4771, 0.5888], ["Al", "1a", 0.4669, 0.6142, 0.1742], ["Ge", "1a", 0.6193, 0.1909, 0.4481], ["S", "1a", 0.1377, 0.5661, 0.2599], ["S", "1a", 0.2957, 0.1409, 0.5404], ["S", "1a", 0.4289, 0.7396, 0.8628], ["S", "1a", 0.5686, 0.2819, 0.1229], ["S", "1a", 0.7464, 0.8777, 0.4145], ["S", "1a", 0.8879, 0.4154, 0.7156]], "relaxed_in": "r²SCAN", "starting_structure": "a guess, made by putting other elements into another crystal's structure, and relaxing or resizing it with learned potentials"}, "ground_state": {"method": "r²SCAN", "program": "our DFT code", "energy_above_hull_meV_per_atom": 6, "magnetic_order": "none"}, "run_times": {"this_property": ["Our DFT code, r²SCAN single point with Bader charges (10 atoms, 180 k-points): 14 s on 16 vCPUs (AMD EPYC)."]}}